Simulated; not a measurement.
{"material": "amorphous Si₉₁Ti₉ oxynitride with 5% N", "family": "silicate, aluminate and oxynitride glasses", "design": {"Al": 0, "Mg": 0, "Sr": 0, "La": 0, "Y": 0, "Sc": 0, "Ta": 0, "Ti": 9, "nitrogen": 5}, "nominal_atomic_percent": {"Si": 30.84, "Ti": 3.05, "O": 62.81, "N": 3.31}, "method": "One small cell of this glass, which a learned potential quenched from the melt. r²SCAN in the DFT code relaxed the atoms without spin, in a cell whose volume the potential had set, and HSE06 was run on the result. A gap lies between a cell's highest filled and lowest empty levels at Γ, so tail and defect states count. The formation energy is from the elements' crystals and O₂ and N₂ molecules, with no correction. The quench is many orders of magnitude faster than any real melt's, and the glass has no hydrogen or pores, so a deposited film may be denser or lighter. This composition may crystallise, unmix or lose nitrogen when it is really melted.", "check_against_measurements": "None of these values has been checked against measurements.", "atoms_in_the_cell": {"N": 2, "O": 51, "Si": 25, "Ti": 2}, "shows_crystalline_order": false, "formation_energy_ev_per_atom": -2.819, "r2scan_gap_ev": 3.464, "hse06_gap_ev": 4.699, "relaxation": {"converged": true, "steps": 6, "energy_change_ev": -0.08, "largest_force_left_ev_per_angstrom": 0.048}, "structure_from_the_learned_potential": {"cubic_cell_side_angstrom": 10.617, "positions_angstrom": {"N": [[9.599, 5.862, 2.585], [1.641, 1.134, 3.16]], "O": [[8.47, 3.681, 6.613], [1.278, 6.107, 6.474], [3.392, 5.49, 0.646], [1.719, 5.676, 2.599], [10.273, 1.947, 5.217], [6.543, 5.157, 5.247], [5.035, 7.989, 0.959], [10.072, 7.944, 7.22], [1.242, 2.21, 0.803], [7.595, 8.391, 0.478], [8.98, 10.601, 0.439], [6.444, 9.501, 3.452], [3.548, 1.222, 1.521], [7.053, 1.955, 9.835], [8.077, 7.566, 3.881], [2.985, 7.798, 7.296], [7.567, 6.025, 7.531], [3.617, 10.184, 7.929], [8.164, 1.094, 6.569], [3.002, 8.427, 9.863], [3.257, 5.47, 8.445], [5.938, 0.634, 5.401], [4.451, 3.535, 10.1], [3.003, 9.398, 1.677], [4.154, 0.083, 3.737], [6.54, 1.322, 2.822], [6.179, 6.622, 9.658], [0.386, 3.493, 3.27], [7.912, 2.746, 4.401], [9.999, 2.426, 9.637], [6.338, 4.124, 8.591], [6.319, 10.288, 7.926], [5.589, 7.48, 4.832], [9.402, 1.397, 2.817], [0.007, 7.624, 4.524], [4.401, 5.595, 3.35], [9.748, 8.53, 2.05], [6.88, 6.098, 1.522], [8.33, 5.18, 10.021], [7.921, 3.369, 1.819], [4.915, 1.73, 8.441], [1.766, 3.943, 9.666], [9.306, 5.864, 5.713], [3.927, 5.724, 5.918], [9.972, 8.381, 9.958], [3.097, 3.562, 2.406], [4.837, 10.229, 10.219], [10.528, 4.386, 0.842], [7.436, 9.163, 5.862], [9.26, 10.339, 8.426], [1.153, 9.492, 8.336]], "Si": [[2.36, 2.225, 1.946], [3.251, 4.627, 9.855], [5.725, 2.826, 9.317], [7.124, 5.488, 8.972], [3.25, 5.169, 2.259], [6.414, 7.291, 0.517], [3.007, 0.109, 2.621], [7.938, 2.167, 2.898], [2.841, 6.208, 7.035], [6.885, 8.389, 4.528], [6.979, 10.596, 6.472], [10.511, 6.911, 6.02], [5.121, 5.926, 4.819], [7.916, 5.173, 6.197], [5.753, 0.292, 3.816], [4.932, 0.133, 8.663], [3.973, 9.053, 0.386], [8.753, 2.357, 5.728], [10.221, 9.013, 8.456], [0.318, 4.871, 2.402], [2.663, 8.955, 8.357], [9.101, 8.971, 0.61], [9.561, 7.424, 3.266], [0.138, 1.896, 3.634], [0.53, 3.244, 10.43]], "Ti": [[8.715, 1.064, 9.621], [8.353, 5.047, 1.268]]}}, "structure_relaxed_by_dft": {"cubic_cell_side_angstrom": 10.617, "positions_angstrom": {"N": [[9.608, 5.862, 2.595], [1.658, 1.141, 3.135]], "O": [[8.469, 3.681, 6.601], [1.265, 6.12, 6.476], [3.387, 5.504, 0.65], [1.731, 5.693, 2.618], [10.266, 1.96, 5.201], [6.536, 5.172, 5.262], [5.038, 7.954, 0.983], [10.065, 7.964, 7.235], [1.255, 2.207, 0.774], [7.587, 8.358, 0.473], [8.934, 10.594, 0.443], [6.459, 9.494, 3.437], [3.549, 1.236, 1.506], [7.028, 1.946, 9.844], [8.058, 7.543, 3.89], [2.979, 7.805, 7.284], [7.579, 6.021, 7.555], [3.639, 10.173, 7.928], [8.166, 1.104, 6.564], [3.03, 8.418, 9.854], [3.267, 5.487, 8.439], [5.973, 0.635, 5.367], [4.448, 3.559, 10.09], [3.037, 9.403, 1.674], [4.17, 0.08, 3.718], [6.544, 1.304, 2.781], [6.155, 6.569, 9.685], [0.414, 3.477, 3.229], [7.89, 2.728, 4.392], [9.977, 2.453, 9.662], [6.339, 4.091, 8.555], [6.321, 10.298, 7.907], [5.573, 7.497, 4.835], [9.408, 1.4, 2.814], [10.611, 7.644, 4.537], [4.407, 5.606, 3.346], [9.714, 8.534, 2.066], [6.903, 6.075, 1.543], [8.3, 5.154, 10.048], [7.916, 3.347, 1.804], [4.885, 1.724, 8.462], [1.754, 3.98, 9.667], [9.285, 5.884, 5.716], [3.916, 5.733, 5.915], [9.953, 8.393, 9.965], [3.093, 3.571, 2.388], [4.874, 10.189, 10.213], [10.53, 4.399, 0.847], [7.442, 9.167, 5.855], [9.301, 10.38, 8.472], [1.165, 9.488, 8.366]], "Si": [[2.357, 2.233, 1.931], [3.246, 4.651, 9.849], [5.711, 2.815, 9.318], [7.108, 5.452, 8.981], [3.249, 5.172, 2.262], [6.413, 7.254, 0.526], [3.028, 0.125, 2.596], [7.935, 2.149, 2.887], [2.83, 6.222, 7.032], [6.883, 8.394, 4.53], [6.987, 10.605, 6.459], [10.497, 6.925, 6.031], [5.115, 5.944, 4.826], [7.909, 5.173, 6.212], [5.767, 0.288, 3.795], [4.946, 0.126, 8.669], [3.993, 9.03, 0.384], [8.747, 2.358, 5.71], [10.236, 9.03, 8.474], [0.335, 4.883, 2.406], [2.679, 8.956, 8.359], [9.079, 8.956, 0.62], [9.546, 7.418, 3.282], [0.152, 1.89, 3.625], [0.529, 3.262, 10.437]], "Ti": [[8.716, 1.081, 9.653], [8.361, 5.024, 1.276]]}}, "run_times": ["a learned potential's quench at 7 K/ps in LAMMPS, 4 melts to a run, 4 runs (399 to 401 atoms): 3,253 to 3,316 s each on 4 vCPUs (AMD EPYC).", "a learned potential's quench of 6 small cells in LAMMPS (80 atoms): 180 s on 4 vCPUs (AMD EPYC).", "r²SCAN relaxation, 6 runs (77 to 82 atoms): 18 to 106 s each on 16 vCPUs (AMD EPYC, Intel Xeon).", "r²SCAN single point, 6 runs (77 to 82 atoms): 5 to 15 s each on 16 vCPUs (AMD EPYC, Intel Xeon).", "HSE06 single point, 6 runs (77 to 82 atoms): 19 to 33 s each on 16 vCPUs (AMD EPYC, Intel Xeon)."]}